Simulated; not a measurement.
{"formula": "FrSb(PO4)2", "space_group": "P-3", "property": "orbital make-up of the electronic states", "method": {"name": "r²SCAN, with Löwdin's projections of the states", "program": "our DFT code", "known_error": "In our tests on 61 crystals, our DFT code and VASP agreed within 0.05 eV on a centre and 1 point on a share nine times in ten, but another choice of orbitals often changes a share by 10 to 60% of itself, and typically moves a centre by 0.1 eV, or by 0.3 for an early metal's d and 0.7 for a metal's p."}, "notes": ["Our DFT code projects the states on free atoms' orbitals, made orthogonal by Löwdin's method, and our own script averages over energy, so counts and shares are approximate.", "A shell's centre is the mean energy of the middle 80% of its filled states, over all its element's atoms, and its marks are the means around their 10% and 90% points. Its count includes its share of the bonds, so a formally empty shell has one too.", "What a shell has below the lowest energy that is counted, as in the 2s bands of N, O and F, is left out, so its count can be short.", "Energies are from the valence-band top, and states are counted down to −12 eV, or −17 for Sb 5s. A shell may have gaps between its marks, so its centre is a mean and needn't be a level. Weight in a distant band can pull a mark far out, and the centre too.", "The shares of the highest filled and the lowest empty state are means over any states that are degenerate with them. Those within 0.3 eV can differ, since a flatter band nearby can outweigh that state.", "The rest of the states lies in shells that aren't named, such as most elements' outer s, or in no orbital, as between the atoms. Most metals' empty p shells aren't projected on, so their neighbours' counts and shares take in part of that weight.", "These states are calculated without spin–orbit coupling, which would split Sb 5p.", "The remaining notes are on the crystal's structure and ground state.", "Nearly all the compounds of Fr from which the hull is built are copies of like elements' compounds, so a missing competing phase is likelier than usual.", "The gap in r²SCAN is typically 20 to 30% too narrow, by our tests."], "values": {"filled_shells": {"Sb 5s": {"electrons_per_atom": 0.7, "centre_eV": -10.14, "lower_mark_eV": -11.3, "upper_mark_eV": -4.6}, "Sb 5p": {"electrons_per_atom": 1.1, "centre_eV": -6.88, "lower_mark_eV": -8.8, "upper_mark_eV": -2.8}, "P 3p": {"electrons_per_atom": 1.1, "centre_eV": -5.08, "lower_mark_eV": -8.3, "upper_mark_eV": -1.7}, "O 2p": {"electrons_per_atom": 5.1, "centre_eV": -2.78, "lower_mark_eV": -7.3, "upper_mark_eV": -0.3}}, "shares_within_0.3_eV_of_the_valence_band_top_percent": {"O 2p": 94, "P 3p": 1, "the rest": 5}, "shares_within_0.3_eV_of_the_conduction_band_bottom_percent": {"Sb 5s": 41, "O 2p": 30, "P 3p": 1, "the rest": 28}, "shares_of_the_highest_filled_state_percent": {"O 2p": 96, "P 3p": 1, "the rest": 3}, "shares_of_the_lowest_empty_state_percent": {"Sb 5s": 38, "O 2p": 26, "the rest": 37}}, "structure": {"cell": {"a": 4.861, "c": 9.475}, "sites": [["Fr", "1a", 0, 0, 0], ["Sb", "1b", 0, 0, 0.5], ["P", "2d", "1/3", "2/3", 0.3168], ["O", "2d", "1/3", "2/3", 0.1607], ["O", "6g", 0.0563, 0.35, 0.3775]], "relaxed_in": "r²SCAN", "starting_structure": "a guess, made by putting other elements into another crystal's structure, with its cell estimated from like compounds, by learned potentials and a fit to DFT's volumes"}, "ground_state": {"method": "r²SCAN", "program": "our DFT code", "energy_above_hull_meV_per_atom": 0, "magnetic_order": "none"}, "run_times": {"this_property": ["Our DFT code, r²SCAN single point with density of states (12 atoms, 108 k-points, 1,014-point k-mesh for the density of states): 19 s on 16 vCPUs (Intel Xeon)."]}}